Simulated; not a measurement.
{"capacitor": "A film of wurtzite AlN (0001), 8 cation planes thick, at the polar bulk's lattice, between WSi₂(110) electrodes, polarised upwards, with one N vacancy in the outermost layer at the top face", "model": "It's a periodic stack at 0 K, which starts as one domain with abrupt, coherent interfaces, though the search may move their outermost anions. One slab of the electrode joins the film's top to the next image's bottom, which shorts the capacitor. The cell's area is 74.9 Å², each plane has 9 of the film's cations, and the electrodes are strained onto it. Unless a change is named, the film starts stoichiometric, in whole bilayers. Polarisation is counted from the flat, layered form's, so it points to the metal-polar face.", "method": "Plane-wave PAW DFT in VASP 6.6.1 at 520 eV, with 2 irreducible k-points, Gaussian smearing of 0.15 eV and no spin. For each face the learned potential PET-MAD proposed structures, from a basin-hopping search of the registry and the outermost atoms' places, at one orientation of the electrode. Where it found several low ones, they were ranked by three DFT steps each, in a film of 6 cation planes whose middle was held as in the bulk. The whole stack's atoms and its third cell vector were then relaxed in r²SCAN+rVV10, with PET-MAD proposing the steps. Every other method is a single point on that structure. In that relaxed stack PET-MAD tried 9 anions to take. After three DFT steps its best starts had 0.01 eV, 0.01 eV and 0.00 eV (from the unrelaxed site) over the one that was relaxed in r²SCAN+rVV10, as a neutral cell. The defect repeats every 75 Å² (1.3×10¹⁴ cm⁻²), with its nearest image 9.3 Å away. A defect can trade electrons with the electrodes, and a charged one is then a sheet of charge, which can cost more than a dilute one would. The N goes to N₂ at 0 K, with no zero-point energy or correction of the molecule's binding. Where atoms took each other's sites, the defect is given where it ended. The emptied site is carried with the cation planes beside it. The bands' shifts are those of the electrostatic potential at the cations. A barrier is the distance from the Fermi level to the film's band edge, extrapolated to its outermost cations along the straight line of the electrostatic potential at its middle's atoms, whose slope is the field. In a polar (001) fluorite that line is fitted with a tail from each face, which falls to 31% a plane, so its field is the one that the middle would have without the faces' distortions. r²SCAN+rVV10's edges are those of a crystal that repeats the film's middle, on a Γ-centred mesh and without spin–orbit coupling. A layer's offset is null where it lacks a fifth or more of the bulk's anions.", "known_errors": "These energies have no measured values to be checked against. Faces of nearly the same energy can have very different barriers, and the search can miss a lower one. Between HfO₂, Hf₀.₅Zr₀.₅O₂ and ZrO₂ on one electrode, beyond the usual shift between those films, 30% of the barriers differed by over 0.25 eV (14% of their mean), and the worst by 2.5 eV, which can reverse the change on switching. So such a difference may come from the face that was found, and not from the film or electrode.", "numerical_checks": "The relaxation took 4 DFT points, and left a largest force of 0.026 eV/Å. A single point with spin ended with no moment over 0.05 µB.", "the_film's_bulk": {"lattice": "stress-free", "atoms_in_its_cell": 4, "that_cell's_r²SCAN+rVV10_edges_A": [3.101, 3.101, 4.968], "angles_deg": [90.0, 90.0, 120.0], "gaps_eV": {"r²SCAN+rVV10": 4.93, "PBEsol": 4.22, "LDA": 4.32, "RPBE": 4.34, "TASK": 6.01, "HSE06": 5.67}, "the_polar_phase's_r²SCAN+rVV10_polarisation_across_the_film_uC_per_cm2": 135.2, "its_PBEsol_optical_permittivity": 4.7}, "the_electrodes": {"crystal": "tetragonal WSi₂", "face": "WSi₂(110)", "r²SCAN+rVV10_bulk_a_b_c_A": [3.205, 3.205, 7.793], "principal_strains_to_fit_the_film_percent": [3.4, 2.6], "atomic_planes": 5, "atoms_in_its_first_plane": {"W": 4, "Si": 8}}, "energy_to_make_it_eV": {"r²SCAN+rVV10": 3.66, "PBEsol": 3.12, "LDA": 3.64, "RPBE": 2.53, "the_methods_agree_in_sign": "yes", "PBEsol_on_a_finer_k-mesh": 3.09}, "without_the_defect": {"outcome": "It stays polar, with 101% of the bulk's polarisation across its middle.", "r²SCAN+rVV10_barriers_at_the_bottom_and_top_eV": {"for_electrons": [2.69, 3.01], "for_holes": [2.25, 1.93]}, "r²SCAN+rVV10_upward_field_MV_per_cm": 1.8}, "r²SCAN+rVV10_surroundings": {"the_emptied_site": {"height_above_the_bottom_cation_plane_A": 16.79, "its_nearest_atoms_before_A": "Al 1.87; Al 1.88; Al 1.89; Al 1.91", "and_after_A": "Al 1.77; Al 1.90; Al 1.91; Al 1.93"}, "electrons_that_the_electrode's_own_atoms_gain_at_the_bottom_and_top_by_Bader": [0.02, 0.27], "cation_planes_from_the_bottom": {"height_A": [0.0, 2.49, 4.98, 7.46, 9.95, 12.43, 14.92, 17.47], "cations'_offset_above_their_layer's_anions_A": [0.57, 0.59, 0.59, 0.59, 0.59, 0.59, 0.59, 0.64], "that_offset_in_the_bulk_A": [0.59, 0.59, 0.59, 0.59, 0.59, 0.59, 0.59, 0.59], "states_at_the_Fermi_level_per_eV_and_cation": [0.0069, 0.00051, 5.3e-05, 2.2e-05, 9.8e-05, 0.0011, 0.0077, 0.016], "cations'_mean_Bader_charge_e": [2.39, 2.4, 2.4, 2.4, 2.4, 2.4, 2.32, 2.1], "that_offset_without_the_defect_A": [0.57, 0.59, 0.59, 0.59, 0.59, 0.59, 0.59, 0.62], "the_defect's_shift_of_the_bands_against_the_Fermi_level_eV": [0.02, 0.01, 0.0, -0.02, -0.03, -0.05, -0.07, -0.16]}}, "r²SCAN+rVV10_structure": {"formula": "Al72N71W20Si40", "cell_A": [[9.302, 0.0, 0.0], [-4.651, 8.056, 0.0], [-0.177, 0.558, 31.729]], "only_these_atoms_are_printed": "those within 4.5 Å of the defect", "the_emptied_site_x_y_z_A": [0.05, 0.01, 16.79], "atoms_x_y_z_A": "N 1.61 0.91 14.29; N 4.71 6.29 14.31; N 0.05 3.61 14.32; N 7.81 0.92 14.32; N 1.60 6.29 14.33; N -1.49 6.29 14.34; Al 0.06 0.02 14.86; Al 1.60 2.70 14.88; Al 3.16 5.39 14.89; Al 3.15 0.02 14.92; Al 6.26 0.03 14.92; Al -1.48 2.71 14.95; Al -3.05 5.41 14.95; N 1.58 2.64 16.75; N 3.18 5.41 16.75; N 6.28 0.02 16.80; N 3.10 0.02 16.81; N -1.45 2.68 16.85; N -3.06 5.44 16.85; Al 1.49 0.86 17.39; Al 1.64 6.27 17.40; Al 0.12 3.59 17.47; Al -1.48 6.31 17.49; Al 7.82 0.89 17.50; Al 4.67 6.30 17.50; W 4.41 7.96 19.82; Si 2.02 6.58 19.86; Si 6.61 1.26 19.88; Si 4.36 5.15 19.88; Si -0.28 2.57 19.92; Si 2.08 1.27 19.93; Si -2.57 6.54 19.94"}, "notes_on_the_results": {"doubts": ["In this stack, the bottom electrode's plane 1, counted from the film, rearranged, with atoms 0.7 Å (rms) from its crystal's sites.", "In the capacitor that it's compared with, the bottom electrode's plane 1, counted from the film, rearranged, with atoms 0.7 Å (rms) from its crystal's sites."]}, "run_times": ["r²SCAN+rVV10 relaxation of the film's bulk crystal in VASP (4 atoms): 126 s on 32 vCPUs (AMD EPYC).", "r²SCAN+rVV10, PBEsol, LDA, RPBE, TASK band edges of the film's bulk crystal in VASP (4 atoms): 22 s on 32 vCPUs (AMD EPYC).", "HSE06 band edges of the film's bulk crystal in VASP (4 atoms): 49 s on 32 vCPUs (AMD EPYC).", "r²SCAN+rVV10 Berry phases and PBEsol optical permittivity of the film's bulk crystal in VASP (4 atoms): 206 s on 32 vCPUs (Intel Xeon).", "r²SCAN+rVV10 relaxation of an electrode's bulk crystal in VASP (6 atoms): 1,018 s on 16 vCPUs (AMD EPYC).", "r²SCAN+rVV10 relaxation and single points of a molecule in VASP (2 atoms): 178 s on 16 vCPUs (AMD EPYC).", "search for an interface's structure with the learned potential PET-MAD, 2 runs (132 atoms): 613 to 901 s each on 32 vCPUs (AMD EPYC, Intel Xeon).", "first relaxation of a capacitor with the learned potential PET-MAD, 5 runs (168 to 204 atoms): 23 to 46 s each on 8 vCPUs (AMD EPYC, Intel Xeon).", "r²SCAN+rVV10 relaxation of a capacitor in VASP, with steps from PET-MAD, 9 runs (168 to 204 atoms): 858 to 3,271 s each on 32 vCPUs (AMD EPYC, Intel Xeon).", "search for a defect's site with the learned potential PET-MAD, 2 runs (204 atoms): 62 to 72 s each on 32 vCPUs (AMD EPYC, Intel Xeon).", "r²SCAN+rVV10 single point of a capacitor in VASP, with Bader charges by critic2, 2 runs (203 to 204 atoms): 845 to 885 s each on 32 vCPUs (AMD EPYC).", "PBEsol, LDA, RPBE single points of a capacitor in VASP, 2 runs (203 to 204 atoms): 638 to 659 s each on 32 vCPUs (AMD EPYC).", "PBEsol single point of a capacitor in VASP, 2 runs (203 to 204 atoms): 703 to 940 s each on 32 vCPUs (AMD EPYC).", "r²SCAN+rVV10 single point of a capacitor with spin in VASP, 2 runs (203 to 204 atoms): 1,526 to 2,003 s each on 32 vCPUs (AMD EPYC).", "TASK single point of a capacitor in VASP (204 atoms): 619 s on 32 vCPUs (AMD EPYC).", "r²SCAN+rVV10 band edges and Berry phase of a crystal that repeats the film's middle in VASP (4 atoms): 45 s on 32 vCPUs (AMD EPYC)."]}